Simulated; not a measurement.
{"material": "P4/nmm ZrSiS(001) on I-4 ZnGa₂Se₄(001)", "family": "metals on semiconductors and insulators", "design": {"substrate": "ZnGa2Se4", "film": "ZrSiS", "fit": 1}, "method": "One abrupt interface between two stoichiometric slabs in vacuum, at 0 K, with the film strained to the substrate. Indices are on the axes of each space group's standard setting. Each crystal was relaxed beforehand in r²SCAN+rVV10 in VASP. The learned potential PET-MAD ranked its faces and endings, and with D3 chose the arrangement, and but for magnetic metals and some other magnets set the film's thinning and inner displacements and each slab's far face, which DFT holds as they are. r²SCAN+rVV10 in our DFT code (PAW, 480 eV, dipole correction) relaxed up to 6 Å on each side of the interface, and the same atoms of each slab alone, for up to three pairs of endings. The values are those of the pair with the highest work of separation less the cost of its two cuts, which is the potential's less what the bare slabs gain in DFT. Band edges are those of the unstrained bulk crystals in HSE06, plus any spin–orbit shift from r²SCAN in VASP, lined up by the atoms' potentials in each slab's middle, and followed to the interface along any field there.", "check_against_measurements": {"summary": "The barriers were compared with published measurements on 249 pairs, whatever face was measured and with a pair's two barriers related by its measured gap, and were 0.45 eV off for electrons and 0.53 for holes (root mean square), with the largest misses on wide gaps. Their differences between two substrates under one metal beat predicting none, though for electrons only narrowly without the gaps of over 5 eV, but those between two metals on one substrate didn't: they were 0.44 eV off against 0.38, though 70% of those measured at 0.2 eV or more had the right sign. The works were compared with those of 62 pairs, mostly from liquid drops on ceramics or glass and then raised by 28% (the median by which the solid metals' calculated surface energies exceed their liquids' measured surface tensions), and were 0.76 J/m² too high on average, most of all on nitrides, SiC and diamond, and their differences were worse than predicting none (1.04 against 0.54 J/m²). The dipole is unchecked. Where two metals' barriers were calculated to differ by 0.65 eV or more, the measured difference was typically a third of that, so a ranking of metals is the calculation's, and may not hold in real contacts. The 25 electron barriers that were calculated at 0.6 eV or less, with 1.5 eV or more for holes, were 0.5 eV too low on average. About a fifth of the library was added after this comparison: most of its magnets, ordered alloys and semimetals, every crystal of over 24 atoms, and those with Pr, Nd or a noble gas. Eleven electron barriers with those metals, seven of them Cr's, were then 0.77 eV off, or 0.43 without Cr on BN, which was 2.2 eV too low. Three more were stopped unfinished.", "properties": {"electron barrier": {"bar": "missed, with an error in a change of substrate of 0.63 eV, against a bar of 0.40 and 1.31 for predicting no change", "least_change_taken_as_resolved": "0.65 eV"}, "hole barrier": {"bar": "missed, with an error in a change of substrate of 0.80 eV, against a bar of 0.40 and 1.71 for predicting no change", "least_change_taken_as_resolved": "0.8 eV"}}, "failed": {"a barrier's change between two metals on one substrate": "an error of 0.44 eV, against a bar of 0.40 and 0.38 for predicting no change", "work of separation": "an error in a change of 1.04 J/m², against a bar of 0.45 and 0.54 for predicting no change"}}, "known_limit": "Against measurements of liquid metals on crystals with a gap, this method's works of separation did worse than predicting no change. They are those of ideal, clean faces, and can be many times the measured ones, above all on diamond, SiC and nitrides. Our DFT code often warns that a k-mesh, which is shifted off Γ, lacks the crystal's symmetry. For 107 bulk crystals with that warning, the HSE06 gaps were within 0.1 eV of VASP's. Its effect on the slabs is untested.", "warnings": ["Nothing tests how far the two crystals would react in time, or whether this interface could be grown. Other faces, endings or oxygen contents can give very different values."], "caution": "Some of these results are doubtful; see the notes after them.", "substrate": {"formula": "ZnGa2Se4", "space_group": "I-4", "lattice_lengths_A": [5.533, 5.533, 10.876], "face": "(001)", "cells_in_the_ending": 2, "outer_planes_before_relaxing": "Ga, Se₄ at 1.3 Å, Zn₂Ga₂ at 2.7 Å", "on_the_relaxed_bare_face": "each element's outermost atom lies at a depth of 0.0 Å for Se, 1.1 Å for Ga and 1.5 Å for Zn", "hse06_gap_eV": 2.43, "r2scan_rvv10_gap_without_spin_orbit_coupling_eV": 2.05, "spin_orbit_coupling_included": true, "bare_ionisation_energy_eV": 6.83, "bare_electron_affinity_eV": 4.4}, "film": {"formula": "ZrSiS", "space_group": "P4/nmm", "lattice_lengths_A": [3.544, 3.544, 8.116], "face": "(001)", "cells_in_the_ending": 1, "outer_planes_before_relaxing": "S, Zr at 0.9 Å", "on_the_relaxed_bare_face": "each element's outermost atom lies at a depth of 0.0 Å for S, 1.0 Å for Zr and 3.2 Å for Si", "note": "The lattice lengths are the unstrained crystal's, and the bare levels the strained film's.", "bare_work_function_eV": 4.84}, "fit": "5 cells of ZrSiS(001) on 2 of ZnGa₂Se₄(001), with [2-10] along [110], in 61.2 Å² and 116 atoms; the film is strained by −1.3% and −1.3% in the plane and +1.3% along its normal", "values": {"electron_barrier_eV": 1.68, "hole_barrier_eV": 0.74, "work_of_separation_J_per_m2": 0.47, "shortest_distance_across_A": 2.34, "interface_dipole_eV": -1.25}, "standard_errors": {}, "definitions": {"electron_barrier_eV": "The substrate's conduction edge less the Fermi level.", "hole_barrier_eV": "The Fermi level less the substrate's valence edge.", "work_of_separation_J_per_m2": "The energy to part the interface into two relaxed slabs, with the film still strained.", "shortest_distance_across_A": "The shortest distance between an atom of the substrate and one of the film.", "interface_dipole_eV": "How far joining raises the film's levels against the substrate's, from where a common vacuum level puts them."}, "search": ["the learned potential PET-MAD, with D3's dispersion, relaxed 32 placings of 2 pairs of endings, and has a work of separation of 0.44 J/m² for this one", "ZnGa₂Se₄(001) is made neutral by a partly filled outer plane, and ends, before relaxing and in 2 cells of its face, in Ga, Se₄ at 1.3 Å, Zn₂Ga₂ at 2.7 Å", "ZrSiS ends, before relaxing and in one cell of its face, in S, Zr at 0.9 Å"], "other_endings": ["in the same DFT with ZnGa₂Se₄ ending in ZnGa, Se₄ at 1.4 Å, Ga₂ at 2.7 Å, which ranks 0.06 J/m² behind: electron barrier 1.02 eV, hole barrier 1.40 eV, dipole −0.35 eV and work of separation 0.37 J/m², with a bare ionisation energy of 6.59 eV for ZnGa₂Se₄ and S–Zn nearest across (its joined cell's furthest atom, of Zn, moved 1.61 Å; less sure, for a rearranged joined cell and a rearranged bare slab)"], "bonding": "shortest distance across 2.34 Å (S–Ga, the film's atom first); contacts within 1.17 times their covalent radii and 0.7 Å of both atoms' shortest: S–Ga 1.6 per nm² at 2.34 Å", "structure": {"cell_A": [[5.533, 5.533, 0.0], [-5.533, 5.533, 0.0], [0.0, 0.0, 50.4]], "symbols": "Ga Se Se Se Se Zn Ga Zn Ga Se Se Se Se Ga Ga Se Se Se Se Zn Ga Zn Ga Se Se Se Se Ga Ga Se Se Se Se Zn Ga Zn Ga Se Se Se Se Ga Ga Se Se Se Se Zn Ga Zn Ga Se Se Se Se Ga S Zr Si Si Zr S S Zr Si Si Zr S S Zr Si Si Zr S S Zr Si Si Zr S S Zr Si Si Zr S S Zr Si Si Zr S S Zr Si Si Zr S S Zr Si Si Zr S S Zr Si Si Zr S S Zr Si Si Zr S", "substrate_atoms": 56, "positions_from_the_learned_potential_A": [[2.78, 5.56, 6.77], [-1.2, 9.53, 6.89], [-4.15, 6.86, 6.69], [-1.38, 4.2, 6.69], [1.2, 7.09, 6.89], [2.55, 2.57, 8.31], [-5.31, 5.69, 8.3], [-2.56, 2.98, 8.31], [-0.21, 5.38, 8.29], [-4.07, 4.23, 9.77], [4.11, 6.81, 9.72], [1.42, 4.26, 9.72], [-1.46, 6.84, 9.76], [-0.0, 2.77, 11.02], [-0.0, 8.3, 11.02], [-4.06, 6.86, 12.28], [4.06, 4.2, 12.28], [1.47, 6.86, 12.28], [-1.47, 4.2, 12.28], [0.0, 0.0, 13.73], [2.77, 2.77, 13.73], [0.0, 5.53, 13.73], [-2.77, 2.77, 13.73], [-1.33, 7.0, 15.18], [1.33, 4.06, 15.18], [-1.33, 1.47, 15.18], [1.33, 9.59, 15.18], [2.77, 5.53, 16.45], [-2.77, 5.53, 16.45], [-1.29, 9.63, 17.72], [1.29, 1.44, 17.72], [-1.29, 4.1, 17.72], [1.29, 6.97, 17.72], [2.77, 2.77, 19.17], [0.0, 0.0, 19.17], [-2.77, 2.77, 19.17], [0.0, 5.53, 19.17], [-4.1, 4.24, 20.62], [4.1, 6.83, 20.62], [1.44, 4.24, 20.62], [-1.44, 6.83, 20.62], [0.0, 2.76, 21.9], [0.0, 8.3, 21.9], [-4.06, 6.83, 23.13], [4.09, 4.2, 23.19], [1.46, 6.85, 23.16], [-1.48, 4.21, 23.13], [-0.15, 0.22, 24.65], [2.69, 2.82, 24.59], [0.16, 5.31, 24.61], [-2.69, 2.69, 24.59], [-1.23, 6.97, 25.98], [1.49, 4.07, 26.13], [-1.47, 1.49, 26.16], [1.22, 9.59, 26.0], [-2.72, 5.46, 26.87], [-1.53, 3.16, 43.71], [0.69, 4.27, 42.73], [-0.97, 4.82, 40.56], [0.14, 2.61, 40.56], [-1.52, 3.16, 38.39], [0.69, 4.27, 37.48], [-1.53, 3.16, 35.47], [0.69, 4.27, 34.56], [-0.98, 4.83, 32.38], [0.13, 2.61, 32.4], [-1.51, 3.12, 30.22], [0.65, 4.29, 29.28], [1.79, 2.06, 43.71], [-1.52, 8.7, 42.73], [2.35, 3.72, 40.56], [-2.08, 7.04, 40.56], [1.8, 2.06, 38.39], [-1.52, 8.7, 37.48], [1.79, 2.06, 35.47], [-1.53, 8.7, 34.56], [2.34, 3.72, 32.39], [-2.08, 7.04, 32.38], [1.77, 2.11, 30.23], [-1.55, 8.7, 29.23], [2.9, 5.38, 43.71], [-0.42, 0.95, 42.73], [3.45, 7.04, 40.56], [4.56, 4.82, 40.56], [2.9, 5.38, 38.39], [-0.42, 0.95, 37.48], [2.9, 5.38, 35.47], [-0.42, 0.95, 34.56], [3.45, 7.03, 32.39], [4.55, 4.82, 32.39], [2.9, 5.38, 30.21], [-0.39, 0.94, 29.26], [0.69, 9.8, 43.71], [-2.63, 5.38, 42.73], [-4.29, 5.93, 40.56], [-3.18, 3.72, 40.56], [0.69, 9.8, 38.39], [-2.63, 5.38, 37.48], [0.69, 9.8, 35.47], [-2.63, 5.38, 34.56], [-4.29, 5.93, 32.38], [-3.19, 3.72, 32.37], [0.65, 9.78, 30.22], [-2.63, 5.38, 29.21], [-0.42, 6.48, 43.71], [1.79, 7.59, 42.73], [0.13, 8.14, 40.56], [1.24, 5.93, 40.56], [-0.42, 6.48, 38.39], [1.79, 7.59, 37.48], [-0.42, 6.48, 35.47], [1.79, 7.59, 34.56], [0.13, 8.14, 32.4], [1.24, 5.93, 32.39], [-0.38, 6.52, 30.23], [1.8, 7.59, 29.22]], "relaxed_positions_A": [[2.78, 5.56, 6.77], [-1.2, 9.53, 6.89], [-4.15, 6.86, 6.69], [-1.38, 4.2, 6.69], [1.2, 7.09, 6.89], [2.55, 2.57, 8.31], [-5.31, 5.69, 8.3], [-2.56, 2.98, 8.31], [-0.21, 5.38, 8.29], [-4.07, 4.23, 9.77], [4.11, 6.81, 9.72], [1.42, 4.26, 9.72], [-1.46, 6.84, 9.76], [-0.0, 2.77, 11.02], [-0.0, 8.3, 11.02], [-4.06, 6.86, 12.28], [4.06, 4.2, 12.28], [1.47, 6.86, 12.28], [-1.47, 4.2, 12.28], [0.0, 0.0, 13.73], [2.77, 2.77, 13.73], [0.0, 5.53, 13.73], [-2.77, 2.77, 13.73], [-1.33, 7.0, 15.18], [1.33, 4.06, 15.18], [-1.33, 1.47, 15.18], [1.33, 9.59, 15.18], [2.77, 5.53, 16.45], [-2.77, 5.53, 16.45], [-1.29, 9.63, 17.72], [1.29, 1.44, 17.72], [-1.29, 4.1, 17.72], [1.29, 6.97, 17.72], [2.77, 2.77, 19.17], [0.0, 0.0, 19.17], [-2.77, 2.77, 19.17], [0.0, 5.53, 19.17], [-4.1, 4.24, 20.62], [4.1, 6.83, 20.62], [1.44, 4.24, 20.62], [-1.44, 6.83, 20.62], [0.0, 2.76, 21.89], [0.0, 8.3, 21.9], [-4.06, 6.83, 23.14], [4.09, 4.21, 23.17], [1.47, 6.85, 23.15], [-1.48, 4.22, 23.14], [-0.15, 0.22, 24.65], [2.7, 2.82, 24.57], [0.17, 5.31, 24.61], [-2.7, 2.69, 24.58], [-1.21, 6.97, 25.99], [1.53, 4.08, 26.13], [-1.5, 1.49, 26.16], [1.21, 9.59, 26.01], [-2.71, 5.47, 26.84], [-1.53, 3.17, 43.75], [0.68, 4.27, 42.77], [-0.98, 4.83, 40.6], [0.13, 2.62, 40.6], [-1.53, 3.17, 38.43], [0.68, 4.27, 37.52], [-1.53, 3.17, 35.51], [0.68, 4.28, 34.6], [-0.98, 4.83, 32.39], [0.13, 2.61, 32.41], [-1.52, 3.13, 30.24], [0.65, 4.29, 29.28], [1.79, 2.06, 43.75], [-1.53, 8.7, 42.77], [2.34, 3.72, 40.6], [-2.08, 7.04, 40.6], [1.79, 2.06, 38.43], [-1.53, 8.7, 37.52], [1.79, 2.06, 35.51], [-1.53, 8.7, 34.6], [2.34, 3.73, 32.41], [-2.09, 7.04, 32.4], [1.77, 2.1, 30.25], [-1.55, 8.71, 29.23], [2.89, 5.38, 43.75], [-0.42, 0.96, 42.77], [3.45, 7.04, 40.6], [4.55, 4.83, 40.6], [2.9, 5.38, 38.43], [-0.42, 0.95, 37.52], [2.89, 5.38, 35.51], [-0.43, 0.96, 34.6], [3.45, 7.04, 32.41], [4.55, 4.83, 32.41], [2.89, 5.38, 30.23], [-0.39, 0.93, 29.26], [0.68, 9.81, 43.75], [-2.64, 5.38, 42.77], [-4.3, 5.93, 40.6], [-3.19, 3.72, 40.6], [0.68, 9.81, 38.43], [-2.64, 5.38, 37.52], [0.68, 9.81, 35.51], [-2.64, 5.38, 34.6], [-4.29, 5.93, 32.39], [-3.19, 3.72, 32.39], [0.65, 9.78, 30.24], [-2.64, 5.39, 29.18], [-0.43, 6.49, 43.75], [1.79, 7.59, 42.77], [0.13, 8.15, 40.6], [1.24, 5.93, 40.6], [-0.42, 6.49, 38.43], [1.79, 7.59, 37.52], [-0.43, 6.49, 35.51], [1.79, 7.6, 34.6], [0.13, 8.15, 32.41], [1.23, 5.94, 32.41], [-0.4, 6.51, 30.24], [1.8, 7.59, 29.22]], "largest_force_eV_per_A": 0.024}, "notes_on_the_results": {"warnings": ["The slab of ZnGa₂Se₄ carries a field, by which its levels are put 0.32 eV higher at the interface than in its middle. The values are less sure for that.", "Alone, the slab of ZnGa₂Se₄ has states deep in its gap, as a face that isn't fully reconstructed does. Its bare levels, the dipole and the work may therefore be far from a real surface's, and so may the line-up where the crystals hardly bond.", "ZrSiS has few states at its Fermi level, which its faces, strain or doping can therefore move, and it's calculated without spin–orbit coupling.", "Alone, the slab of ZnGa₂Se₄ has rearranged, moving an atom of Ga by 2.2 Å. Its bare levels are that slab's, and the work is measured against it."]}, "run_times": ["structure search with the learned potential PET-MAD and D3 (116 atoms): 373 s on 16 vCPUs (AMD EPYC).", "r²SCAN+rVV10 potentials and edges of a bulk crystal in our DFT code (7 atoms): 11 s on 16 vCPUs (AMD EPYC).", "HSE06 band edges of a bulk crystal in our DFT code (7 atoms): 11 s on 16 vCPUs (AMD EPYC).", "r²SCAN+rVV10 relaxation of a slab in our DFT code, 5 runs (56 to 116 atoms): 24 to 211 s each on 16 vCPUs (AMD EPYC, Intel Xeon).", "r²SCAN+rVV10 single point of a slab in our DFT code, 2 runs (116 atoms): 424 to 442 s each on 60 vCPUs (Intel Xeon).", "r²SCAN+rVV10 single point of a slab in our DFT code, 3 runs (56 to 60 atoms): 168 to 302 s each on 16 vCPUs (Intel Xeon)."]}